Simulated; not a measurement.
{"material": "Fd-3m Co₃O₄(110) on Pnma LaLuO₃(100)", "family": "junctions of semiconductors and insulators", "design": {"substrate": "LaLuO3", "film": "Co3O4", "fit": 1}, "method": "Our DFT code. r²SCAN+rVV10 with PAW at 480 eV and a dipole correction, on two stoichiometric slabs that meet at one interface, in vacuum. A metal's slab is about 12 Å thick, and another's about 18 to 22 Å, or less in the densest crystals. The learned potential PET-MAD, with D3, thins the strained film, relaxes each slab's far face, and searches the placings of a few stored endings. It moves a magnetic metal, and some other magnets, only as a whole, and those thin as a usual metal does. For up to three pairs of endings, DFT then relaxes up to 6 Å on each side of the interface, with the rest of the film rigid, and the same atoms of each slab alone. The values are those of the pair with the highest work of separation less the cost of its two cuts, which is the potential's less what the bare slabs gain in DFT. Band edges are the unstrained bulk crystals' in HSE06, plus spin–orbit shifts from r²SCAN in VASP where an element is as heavy as Cu (in a magnet, only with Se, Br, Te or I). They are lined up by the atoms' potentials in each slab's middle, and followed to the interface along any field there. Where a metal's carriers enter r²SCAN's own bands, they are read just behind the relaxed atoms. The crystals were relaxed once beforehand in VASP's r²SCAN+rVV10, and PET-MAD ranked their faces.", "check_against_measurements": {"summary": "The valence offsets were compared with published measurements on 103 pairs, whatever face was measured, and the conduction offsets on 40, many of them derived from measured gaps. They were 0.91 and 0.93 eV off (root mean square). Half of the valence offsets were within 0.38 eV, but 19 missed by over 1 eV, and the worst by 3.9 eV. Sorted afterwards, those with a face that is said to be made neutral by a partly filled plane, or with a warning of a field, did no better than predicting no change, and those with a gap of over 6 eV were about 1.2 eV off. The work and the dipole are unchecked. About a fifth of the library was added after this comparison: most of its magnets, ordered alloys and semimetals, every crystal of over 24 atoms, and those with Pr, Nd or a noble gas.", "properties": {"valence offset": {"bar": "missed, with a mean error in a change of 0.92 eV, against a bar of 0.35 and 1.76 for predicting no change", "least_change_taken_as_resolved": "0.95 eV"}, "conduction offset": {"bar": "missed, with a mean error in a change of 0.70 eV, against a bar of 0.35 and 1.42 for predicting no change", "least_change_taken_as_resolved": "0.95 eV"}}}, "known_limit": "Where our DFT code holds a lanthanide's 4f shell in the core, it uses pslibrary's PAW files with an added f projector. That projector was set by agreement with VASP, so a repeat in VASP isn't wholly independent. Our DFT code often warns that a k-mesh, which is shifted off Γ, lacks the crystal's symmetry. For 107 bulk crystals with that warning, the HSE06 gaps were within 0.1 eV of VASP's. Its effect on the slabs is untested.", "no_result": "The electrons did not reach self-consistency.", "run_times": ["structure search with the learned potential PET-MAD and D3 (182 atoms): 375 s on 16 vCPUs (AMD EPYC).", "r²SCAN+rVV10 potentials and edges of a bulk crystal in our DFT code (20 atoms): 13 s on 16 vCPUs (AMD EPYC).", "HSE06 band edges of a bulk crystal in our DFT code (20 atoms): 108 s on 60 vCPUs (AMD EPYC).", "r²SCAN+rVV10 potentials and edges of a bulk crystal in our DFT code (14 atoms): 15 s on 16 vCPUs (AMD EPYC).", "HSE06 band edges of a bulk crystal in our DFT code (14 atoms): 31 s on 16 vCPUs (AMD EPYC).", "r²SCAN+rVV10 relaxation of a slab in our DFT code (70 atoms): 315 s on 16 vCPUs (Intel Xeon).", "r²SCAN+rVV10 single point of a slab in our DFT code (70 atoms): 269 s on 16 vCPUs (Intel Xeon).", "r²SCAN+rVV10 relaxation of a slab in our DFT code, 2 runs (112 atoms): 566 to 3,832 s each on 16 vCPUs (Intel Xeon).", "r²SCAN+rVV10 single point of a slab in our DFT code (112 atoms): 609 s on 16 vCPUs (Intel Xeon)."]}